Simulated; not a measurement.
{"formula": "Sr2Ag5Al5", "space_group": "Amm2", "property": "orbital make-up of the electronic states", "method": {"name": "r²SCAN, with Löwdin's projections of the states", "program": "our DFT code", "known_error": "In our tests on 61 crystals, our DFT code and VASP agreed within 0.05 eV on a centre and 1 point on a share nine times in ten, but another choice of orbitals often changes a share by 10 to 60% of itself, and typically moves a centre by 0.1 eV, or by 0.3 for an early metal's d and 0.7 for a metal's p."}, "notes": ["Our DFT code projects the states on free atoms' orbitals, made orthogonal by Löwdin's method, and our own script averages over energy, so counts and shares are approximate.", "A shell's centre is the mean energy of the middle 80% of its filled states, over all its element's atoms, and its marks are the means around their 10% and 90% points. Its count includes its share of the bonds, so a formally empty shell has one too.", "Energies are from the Fermi level, and states are counted down to −12 eV, or −17 for Al 3p. A shell may have gaps between its marks, so its centre is a mean and needn't be a level. Weight in a distant band can pull a mark far out, and the centre too.", "Densities of states are of both spins, and are converged to about 5%, except beside narrow peaks and in dips. Those at the Fermi level are averaged over about 0.1 eV, so beside a steep edge they take in its tail.", "The rest of the states lies in shells that aren't named, such as most elements' outer s, or in no orbital, as between the atoms. Most metals' empty p shells aren't projected on, so their neighbours' counts and shares take in part of that weight.", "The empty d shell of Sr is projected on for the shares, and not for the counts.", "The d shell of Sr is wide enough to take in part of the neighbours' states, so its weight at the Fermi level can be too high."], "caution": "The crystal's structure or ground state is in some doubt; see the notes after the results.", "structure": {"cell": {"a": 5.433, "b": 10.657, "c": 8.776}, "sites": [["Sr", "2a", 0, 0, 0], ["Sr", "2b", 0.5, 0, 0.3621], ["Ag", "2a", 0, 0, 0.6185], ["Ag", "4d", 0, 0.1949, 0.3954], ["Ag", "4e", 0.5, 0.1863, 0.9434], ["Al", "2b", 0.5, 0, 0.7494], ["Al", "8f", 0.2503, 0.2132, 0.6676]], "relaxed_in": "r²SCAN", "starting_structure": "a guess, made by putting other elements into another crystal's structure, and relaxing or resizing it with learned potentials"}, "values": {"filled_shells": {"Ag 4d": {"electrons_per_atom": 9.8, "centre_eV": -5.52, "lower_mark_eV": -6.4, "upper_mark_eV": -4.5}, "Al 3p": {"electrons_per_atom": 2.7, "centre_eV": -3.11, "lower_mark_eV": -7.0, "upper_mark_eV": -0.6}}, "states_at_the_fermi_level_per_eV_per_atom": 0.3, "mean_states_per_eV_per_atom_in_ranges_from_the_fermi_level": {"−1.5 to 0 eV": 0.37, "−0.3 to 0 eV": 0.3, "0 to 0.3 eV": 0.33, "0 to 1.5 eV": 0.28}, "shares_at_the_fermi_level_percent": {"Al 3p": 42, "Sr 4d": 27, "Ag 4d": 6, "the rest": 25}, "states_at_the_fermi_level_per_eV_per_atom_of_its_element": {"Sr 4d": 0.48, "Ag 4d": 0.041, "Al 3p": 0.3}}, "ground_state": {"method": "r²SCAN", "program": "our DFT code", "energy_above_hull_meV_per_atom": 0, "magnetic_order": "none"}, "notes_on_the_results": {"notes": ["Within 1.5 eV of the Fermi level the density of states, per eV and atom and averaged over about 0.1 eV, is highest (0.47) at −0.70 eV. It stays above half of that from −2.38 to +0.42 eV, which reaches beyond those 1.5 eV. Within 1.5 eV of the Fermi level it is lowest (0.19) at +0.55 eV.", "The remaining notes are on the crystal's structure and ground state.", "Learned potentials relaxed some other structures of this formula and put them higher, and DFT didn't calculate them, so one may still be lower."]}, "run_times": {"this_property": ["Our DFT code, r²SCAN single point with density of states, 2 runs (12 atoms, 252 k-points, 1,200-point k-mesh for the density of states): 59 to 66 s each on 16 vCPUs (AMD EPYC).", "Of these, the runs added for the analysis of the shells (methods run: r²SCAN) used 16 vCPU-minutes.", "Of these, the runs added for the analysis of the Fermi level (methods run: r²SCAN) used 18 vCPU-minutes.", "A calculation may also rest on runs that weren't added for it."]}}